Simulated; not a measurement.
{"series": "Adsorption of compounds of Mo on fluorinated monoclinic HfO₂(001), with 7.6 bridging F per nm²", "what_changes": "the ligands", "about": "These values are gathered from the members' own records, and the series may have further members that aren't given here. A pair of members is compared in the methods that have both. The methods disagree on it if two put it in opposite orders, each by more than any stated margin, and it's otherwise too close to tell if one is within that margin. Signs are counted likewise. A percentage is null where the mean size is within the margin. Agreement between methods doesn't show that they're right.", "quantities": [{"quantity": "adsorption energy, in eV", "methods_and_checks": ["Plane-wave PAW DFT, with one adsorbate in a periodic slab's cell. A learned potential proposed the poses, r²SCAN+rVV10 relaxed the best, and the other functionals took its lowest structure, which they relaxed again on metals and left as it was elsewhere, so another form may be lower in them. Each value is for the lowest structure found in which the adsorbate stays whole, counted from the clean slab and the free adsorbate, and is negative for binding. A member that reacted in every start, or in effect in its lowest structure, is missing. Reactions weren't searched for and no barrier was calculated, so a member with no remark on a lower product may be only metastable too. Members can also differ in their cell, as each one's coverage shows, and unlike surfaces in their slab's thickness and in how fully they're ended."], "members": [{"member": "MoO2Cl2", "note": "0.9 per nm²; Mo bonded to the surface's O at 1.94 Å, with 1 Mo–Cl bond much stretched; counted from a metastable form of the clean slab; its class is unchecked against measurements; its own record has a doubt", "r²SCAN+rVV10": -2.22, "rev-vdW-DF2": -1.77, "RPBE-D3": -1.51, "HSE06-D3": -2.28, "ωB97M-V": -2.25}, {"member": "MoCl5", "note": "0.9 per nm²; Mo bonded to the surface's O at 1.94 Å; counted from a metastable form of the clean slab; its class is unchecked against measurements", "r²SCAN+rVV10": -1.78, "rev-vdW-DF2": -1.32, "RPBE-D3": -0.92, "HSE06-D3": -1.88, "ωB97M-V": -1.99}, {"member": "MoF6", "note": "0.9 per nm²; Mo bonded to the surface's O at 1.84 Å, with 1 Mo–F bond much stretched; counted from a metastable form of the clean slab; the search also met a lower product of a reaction, at -1.95 eV in r²SCAN+rVV10; its class is unchecked against measurements; its own record has a doubt", "r²SCAN+rVV10": -1.65, "rev-vdW-DF2": -1.01, "RPBE-D3": -0.46, "HSE06-D3": -1.36, "ωB97M-V": -1.69}, {"member": "Mo(CO)6", "note": "0.9 per nm²; O bonded to the surface's Hf at 2.50 Å; counted from a metastable form of the clean slab; its class is unchecked against measurements", "r²SCAN+rVV10": -0.99, "rev-vdW-DF2": -0.7, "RPBE-D3": -0.55, "HSE06-D3": -1.01, "ωB97M-V": -1.03}], "agreement": {"margin": 0.05, "all methods": {"on_each_member's_sign": {"agree": 4, "disagree": 0}, "on_each_pair's_order": {"agree": 5, "disagree": 1}}, "rev-vdW-DF2 against r²SCAN+rVV10": {"on_each_member's_sign": {"agree": 4, "disagree": 0}, "on_each_pair's_order": {"agree": 6, "disagree": 0}, "mean_difference": 0.46, "mean_absolute_difference_as_percent_of_the_mean_size": 27.7, "mean_absolute_difference_in_changes_between_members_as_percent_of_their_mean_size": 27.7}, "RPBE-D3 against r²SCAN+rVV10": {"on_each_member's_sign": {"agree": 4, "disagree": 0}, "on_each_pair's_order": {"agree": 5, "disagree": 1}, "mean_difference": 0.8, "mean_absolute_difference_as_percent_of_the_mean_size": 48.2, "mean_absolute_difference_in_changes_between_members_as_percent_of_their_mean_size": 62.8}, "HSE06-D3 against r²SCAN+rVV10": {"on_each_member's_sign": {"agree": 4, "disagree": 0}, "on_each_pair's_order": {"agree": 6, "disagree": 0}, "mean_difference": 0.0275, "mean_absolute_difference_as_percent_of_the_mean_size": 7.1, "mean_absolute_difference_in_changes_between_members_as_percent_of_their_mean_size": 31.7}, "ωB97M-V against r²SCAN+rVV10": {"on_each_member's_sign": {"agree": 4, "disagree": 0}, "on_each_pair's_order": {"agree": 6, "disagree": 0}, "mean_difference": -0.08, "mean_absolute_difference_as_percent_of_the_mean_size": 4.8, "mean_absolute_difference_in_changes_between_members_as_percent_of_their_mean_size": 14.1}}}]}